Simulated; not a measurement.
{"formula": "BaNiIn3", "space_group": "I4mm", "property": "orbital make-up of the electronic states", "method": {"name": "r²SCAN, with Löwdin's projections of the states", "program": "our DFT code", "known_error": "In our tests on 61 crystals, our DFT code and VASP agreed within 0.05 eV on a centre and 1 point on a share nine times in ten, but another choice of orbitals often changes a share by 10 to 60% of itself, and typically moves a centre by 0.1 eV, or by 0.3 for an early metal's d and 0.7 for a metal's p."}, "notes": ["Our DFT code projects the states on free atoms' orbitals, made orthogonal by Löwdin's method, and our own script averages over energy, so counts and shares are approximate.", "A shell's centre is the mean energy of the middle 80% of its filled states, over all its element's atoms, and its marks are the means around their 10% and 90% points. Its count includes its share of the bonds, so a formally empty shell has one too.", "Energies are from the Fermi level, and states are counted down to −12 eV, or −17 for Ba 5p, In 5s and In 5p. A shell may have gaps between its marks, so its centre is a mean and needn't be a level. Weight in a distant band can pull a mark far out, and the centre too.", "Densities of states are of both spins, and are converged to about 5%, except beside narrow peaks and in dips. Those at the Fermi level are averaged over about 0.1 eV, so beside a steep edge they take in its tail.", "The rest of the states lies in shells that aren't named, such as most elements' outer s, or in no orbital, as between the atoms. Most metals' empty p shells aren't projected on, so their neighbours' counts and shares take in part of that weight.", "The empty d shell of Ba is projected on for the shares, and not for the counts.", "The d shell of Ba is wide enough to take in part of the neighbours' states, so its weight at the Fermi level can be too high.", "These states are calculated without spin–orbit coupling, which would split Ba 5p and In 5p."], "values": {"filled_shells": {"Ba 5p": {"electrons_per_atom": 5.9, "centre_eV": -13.5, "lower_mark_eV": -13.7, "upper_mark_eV": -12.8}, "Ni 3d": {"electrons_per_atom": 9.0, "centre_eV": -1.35, "lower_mark_eV": -2.0, "upper_mark_eV": -0.7}, "In 5s": {"electrons_per_atom": 1.3, "centre_eV": -5.19, "lower_mark_eV": -7.7, "upper_mark_eV": -2.1}, "In 5p": {"electrons_per_atom": 2.3, "centre_eV": -2.38, "lower_mark_eV": -7.3, "upper_mark_eV": -0.4}}, "states_at_the_fermi_level_per_eV_per_atom": 0.6, "mean_states_per_eV_per_atom_in_ranges_from_the_fermi_level": {"−1.5 to 0 eV": 1.21, "−0.3 to 0 eV": 0.63, "0 to 0.3 eV": 0.55, "0 to 1.5 eV": 0.39}, "shares_at_the_fermi_level_percent": {"In 5p": 45, "Ni 3d": 24, "Ba 5d": 21, "In 5s": 6, "the rest": 5}, "states_at_the_fermi_level_per_eV_per_atom_of_its_element": {"Ba 5d": 0.62, "Ni 3d": 0.71, "In 5s": 0.057, "In 5p": 0.45}}, "structure": {"cell": {"a": 4.77, "c": 11.347}, "sites": [["Ba", "2a", 0, 0, 0], ["Ni", "2a", 0, 0, 0.3622], ["In", "2a", 0, 0, 0.5893], ["In", "4b", 0, 0.5, 0.263]], "relaxed_in": "r²SCAN", "starting_structure": "a guess, made by putting other elements into a known structure and scaling its cell"}, "ground_state": {"method": "r²SCAN", "program": "our DFT code", "energy_above_hull_meV_per_atom": 90, "magnetic_order": "none"}, "notes_on_the_results": {"notes": ["Within 1.5 eV of the Fermi level the density of states, per eV and atom and averaged over about 0.1 eV, is highest (2.28) at −1.15 eV. It stays above half of that from −1.98 to −0.93 eV, which reaches beyond those 1.5 eV. Within 1.5 eV of the Fermi level it is lowest (0.25) at +1.20 eV."]}, "run_times": {"this_property": ["Our DFT code, r²SCAN single point with density of states, 2 runs (5 atoms, 8×8×8 k-mesh, 15×15×15 k-mesh for the density of states): 53 s each on 4 vCPUs (AMD EPYC).", "Of these, the runs added for the analysis of the shells (methods run: r²SCAN) used 3.5 vCPU-minutes.", "Of these, the runs added for the analysis of the Fermi level (methods run: r²SCAN) used 3.5 vCPU-minutes.", "A calculation may also rest on runs that weren't added for it."]}}